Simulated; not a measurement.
{"formula": "RhGeS", "space_group": "P2_1", "property": "elastic stiffness", "method": {"name": "r²SCAN, from the stresses under strains of about 1% with the atoms relaxed, at 0 K", "program": "dft", "known_error": "In our tests of r²SCAN on semiconductors and insulators without moments, the bulk modulus was typically 6% from the measured one (167 crystals), and the shear modulus 4%, mostly too high (57)."}, "notes": ["The constants are the independent ones, in Voigt's notation, with x along a and y in the plane of a and b.", "The first three moduli are a polycrystal's, as Hill's means of Reuss's and Voigt's bounds, and they give the sound speeds and the Debye temperature. The hydrostatic bulk modulus is a single crystal's, in the limit of zero pressure. The minimum conductivity is Cahill's estimate of what vibrations alone would carry in the same solid fully disordered, at high temperature, and isn't the crystal's.", "An elastically stable crystal can still have unstable vibrations."], "caution": "The crystal's structure or ground state is in some doubt; see the notes after the results.", "values": {"bulk_modulus_GPa": 143, "shear_modulus_GPa": 87.0, "young_modulus_GPa": 217, "poisson_ratio": 0.25, "elastically_stable": true, "elastic_constants_GPa": {"C11": 268, "C12": 74.9, "C13": 79.4, "C22": 303, "C23": 68.9, "C33": 273, "C44": 76.0, "C55": 77.9, "C66": 89.4, "C15": 12.6, "C25": -17.2, "C35": -25.3, "C46": -19.1}, "density_g_per_cm3": 6.99, "hydrostatic_bulk_modulus_GPa": 142, "bulk_modulus_bounds_GPa": [142, 143], "shear_modulus_bounds_GPa": [84.1, 90.0], "universal_anisotropy_index": 0.37, "bulk_over_shear_modulus": 1.64, "young_moduli_along_x_y_z_GPa": [228, 270, 233], "linear_compressibilities_along_x_y_z_per_TPa": [2.32, 2.21, 2.52], "longitudinal_sound_speed_km_per_s": 6.08, "transverse_sound_speed_km_per_s": 3.53, "mean_sound_speed_km_per_s": 3.92, "debye_temperature_K": 459, "minimum_lattice_thermal_conductivity_W_per_m_K": 1.1}, "structure": {"cell": {"a": 5.976, "b": 5.961, "c": 6.061, "beta": 113.91}, "sites": [["Ge", "2a", 0.1545, 0, 0.1185], ["Ge", "2a", 0.3396, 0.4964, 0.4335], ["Rh", "2a", 0.2621, 0.1305, 0.5487], ["Rh", "2a", 0.2852, 0.6296, 0.0349], ["S", "2a", 0.1532, 0.7449, 0.6224], ["S", "2a", 0.3355, 0.2502, 0.9365]], "relaxed_in": "r²SCAN", "starting_structure": "a guess, made by putting other elements into a known structure and scaling its cell"}, "ground_state": {"method": "r²SCAN", "program": "dft", "energy_above_hull_meV_per_atom": 16, "magnetic_order": "none"}, "notes_on_the_results": {"notes": ["The remaining notes are on the crystal's structure and ground state.", "The crystal lies 16 meV per atom above another structure of this formula, one built by analogy in space group Pbca.", "At its size, the gap in r²SCAN is typically 20 to 40% too narrow, by our tests, and can be under half the real one."]}, "run_times": {"this_property": ["r²SCAN relaxation in a fixed cell for the elastic constants, 8 runs (12 atoms, 256 k-points): from 45 s (6 steps) to 79 s (5 steps) on 16 vCPUs (Intel Xeon), summing to 8.0 min."]}}